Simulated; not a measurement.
{"material": "Pnna BiTaO₄(010) on P6₃/mmc BaAgSb(0001)", "family": "junctions of semiconductors and insulators", "design": {"substrate": "BaAgSb", "film": "BiTaO4", "fit": 1}, "method": "One abrupt interface between two stoichiometric slabs in vacuum, at 0 K, with the film strained to the substrate. Indices are on the axes of each space group's standard setting. Each crystal was relaxed beforehand in r²SCAN+rVV10 in VASP. The learned potential PET-MAD ranked its faces and endings, and with D3 chose the arrangement, and but for magnetic metals and some other magnets set the film's thinning and inner displacements and each slab's far face, which DFT holds as they are. r²SCAN+rVV10 in our DFT code (PAW, 480 eV, dipole correction) relaxed up to 6 Å on each side of the interface, and the same atoms of each slab alone, for up to three pairs of endings. The values are those of the pair with the highest work of separation less the cost of its two cuts, which is the potential's less what the bare slabs gain in DFT. Band edges are those of the unstrained bulk crystals in HSE06, plus any spin–orbit shift from r²SCAN in VASP, lined up by the atoms' potentials in each slab's middle, and followed to the interface along any field there.", "check_against_measurements": {"summary": "The valence offsets were compared with published measurements on 103 pairs, whatever face was measured, and the conduction offsets on 40, many of them derived from measured gaps. They were 0.91 and 0.93 eV off (root mean square). Half of the valence offsets were within 0.38 eV, but 19 missed by over 1 eV, and the worst by 3.9 eV. Sorted afterwards, those with a face that is said to be made neutral by a partly filled plane, or with a warning of a field, did no better than predicting no change, and those with a gap of over 6 eV were about 1.2 eV off. The work and the dipole are unchecked. About a fifth of the library was added after this comparison: most of its magnets, ordered alloys and semimetals, every crystal of over 24 atoms, and those with Pr, Nd or a noble gas.", "properties": {"valence offset": {"bar": "missed, with a mean error in a change of 0.92 eV, against a bar of 0.35 and 1.76 for predicting no change", "least_change_taken_as_resolved": "0.95 eV"}, "conduction offset": {"bar": "missed, with a mean error in a change of 0.70 eV, against a bar of 0.35 and 1.42 for predicting no change", "least_change_taken_as_resolved": "0.95 eV"}}}, "warnings": ["Nothing tests how far the two crystals would react in time, or whether this interface could be grown. Other faces, endings or oxygen contents can give very different values."], "caution": "Some of these results are doubtful; see the notes after them.", "substrate": {"formula": "BaAgSb", "space_group": "P6_3/mmc", "lattice_lengths_A": [4.844, 4.844, 9.208], "face": "(0001)", "cells_in_the_ending": 2, "outer_planes_before_relaxing": "Ba, Ag₂Sb₂ at 2.3 Å", "on_the_relaxed_bare_face": "each element's outermost atom lies at a depth of 0.0 Å for Ba, 1.7 Å for Sb and 1.8 Å for Ag", "hse06_gap_eV": 0.35, "r2scan_rvv10_gap_without_spin_orbit_coupling_eV": 0.26, "spin_orbit_coupling_included": true, "bare_ionisation_energy_eV": 1.08, "bare_electron_affinity_eV": 0.73}, "film": {"formula": "BiTaO4", "space_group": "Pnna", "lattice_lengths_A": [5.634, 11.756, 4.963], "face": "(010)", "cells_in_the_ending": 1, "outer_planes_before_relaxing": "Bi, O₂ at 1.1 Å, O₂ at 2.3 Å, Ta₂ at 2.9 Å (the cut goes through a plane of Bi₂, and leaves it partly filled, with Bi)", "on_the_relaxed_bare_face": "each element's outermost atom lies at a depth of 0.0 Å for Bi, 0.6 Å for O and 2.4 Å for Ta", "note": "The lattice lengths are the unstrained crystal's, and the bare levels the strained film's.", "hse06_gap_eV": 4.21, "r2scan_rvv10_gap_without_spin_orbit_coupling_eV": 3.47, "spin_orbit_coupling_included": true, "bare_ionisation_energy_eV": 5.52, "bare_electron_affinity_eV": 1.3}, "fit": "3 cells of BiTaO₄(010) on 4 of BaAgSb(0001), with [001] along [2-1-10], in 81.3 Å² and 204 atoms; the film is strained by −0.7% and −2.4% in the plane and +1.1% along its normal", "values": {"valence_offset_eV": -3.36, "conduction_offset_eV": 0.5, "work_of_separation_J_per_m2": 1.64, "shortest_distance_across_A": 2.49, "interface_dipole_eV": 1.07, "alignment": "straddling (type I), with the lower conduction edge in BaAgSb and the higher valence edge in BaAgSb"}, "standard_errors": {}, "definitions": {"valence_offset_eV": "The film's valence edge less the substrate's.", "conduction_offset_eV": "The film's conduction edge less the substrate's.", "work_of_separation_J_per_m2": "The energy to part the interface into two relaxed slabs, with the film still strained.", "shortest_distance_across_A": "The shortest distance between an atom of the substrate and one of the film.", "interface_dipole_eV": "How far joining raises the film's levels against the substrate's, from where a common vacuum level puts them."}, "search": ["the learned potential PET-MAD, with D3's dispersion, relaxed 32 placings, and has a work of separation of 1.67 J/m² for this one", "BaAgSb(0001) is made neutral by a partly filled outer plane, and ends, before relaxing and in 2 cells of its face, in Ba, Ag₂Sb₂ at 2.3 Å", "BiTaO₄ ends, before relaxing and in one cell of its face, in Bi, O₂ at 1.1 Å, O₂ at 2.3 Å, Ta₂ at 2.9 Å (the cut goes through a plane of Bi₂, and leaves it partly filled, with Bi)"], "other_endings": [], "bonding": "shortest distance across 2.49 Å (O–Ba, the film's atom first); contacts within 1.17 times their covalent radii and 0.7 Å of both atoms' shortest: O–Ba 11.1 per nm² at 2.49–2.81 Å, Bi–Sb 3.7 per nm² at 3.11–3.23 Å, Bi–Ag 2.5 per nm² at 3.12–3.36 Å", "structure": {"cell_A": [[-2.422, 4.195, 0.0], [-14.532, -8.39, 0.0], [0.0, 0.0, 60.48]], "symbols": "Ba Ag Sb Ag Sb Ba Ba Ag Sb Ag Sb Ba Ba Ag Sb Ag Sb Ba Ba Ag Sb Ag Sb Ba Ba Ag Sb Ag Sb Ba Ba Ag Sb Ag Sb Ba Ba Ag Sb Ag Sb Ba Ba Ag Sb Ag Sb Ba Ba Ag Sb Ag Sb Ba Ba Ag Sb Ag Sb Ba Bi O O O O Ta Ta O O O O Bi Bi O O O O Ta Ta O O O O Bi Bi O O O O Ta Ta O O O O Bi Bi O O O O Ta Ta O O O O Bi Bi O O O O Ta Ta O O O O Bi Bi O O O O Ta Ta O O O O Bi Bi O O O O Ta Ta O O O O Bi Bi O O O O Ta Ta O O O O Bi Bi O O O O Ta Ta O O O O Bi Bi O O O O Ta Ta O O O O Bi Bi O O O O Ta Ta O O O O Bi Bi O O O O Ta Ta O O O O Bi", "substrate_atoms": 60, "positions_from_the_learned_potential_A": [[-0.12, -0.07, 7.17], [-2.47, 1.37, 9.23], [-2.41, -1.39, 9.19], [-4.78, -2.76, 8.99], [-7.26, -1.4, 8.95], [-14.51, -8.38, 11.41], [-4.87, -0.01, 11.36], [-4.84, 2.8, 13.7], [-2.42, 1.4, 13.7], [-7.27, -1.4, 13.7], [-4.84, -2.8, 13.7], [0.0, 0.0, 16.0], [-4.84, 0.0, 16.0], [-2.42, 1.4, 18.3], [-4.84, 2.8, 18.3], [-4.84, -2.8, 18.3], [-7.27, -1.4, 18.3], [0.0, 0.0, 20.61], [-4.84, 0.0, 20.61], [-4.84, 2.8, 22.91], [-2.42, 1.4, 22.91], [-7.27, -1.4, 22.91], [-4.84, -2.8, 22.91], [-2.45, 4.16, 25.24], [-4.79, 0.01, 25.28], [-2.41, 1.36, 27.82], [-4.8, 2.78, 27.51], [-7.3, 1.36, 27.5], [-7.26, -1.41, 27.08], [-7.09, -1.37, 30.47], [-7.38, -4.26, 7.17], [-9.73, -2.82, 9.23], [-9.68, -5.59, 9.19], [-12.05, -6.95, 8.99], [-14.53, -5.59, 8.95], [-7.24, -4.18, 11.41], [-12.14, -4.21, 11.36], [-12.11, -1.4, 13.7], [-9.69, -2.8, 13.7], [-14.53, -5.59, 13.7], [-12.11, -6.99, 13.7], [-7.27, -4.2, 16.0], [-12.11, -4.2, 16.0], [-9.69, -2.8, 18.3], [-12.11, -1.4, 18.3], [-12.11, -6.99, 18.3], [-14.53, -5.59, 18.3], [-7.27, -4.2, 20.61], [-12.11, -4.2, 20.61], [-12.11, -1.4, 22.91], [-9.69, -2.8, 22.91], [-14.53, -5.59, 22.91], [-12.11, -6.99, 22.91], [-9.73, -0.03, 25.21], [-12.07, -4.18, 25.29], [-9.64, -2.77, 27.58], [-12.1, -1.41, 27.55], [-14.5, -2.83, 27.56], [-14.53, -5.65, 27.42], [-12.45, -4.47, 30.15], [-2.68, 1.28, 53.31], [-4.27, 2.31, 52.59], [-15.97, -5.6, 52.68], [-13.83, -6.74, 51.33], [-2.07, 0.63, 51.41], [-15.47, -6.01, 50.83], [-2.2, -1.24, 50.79], [-14.72, -4.44, 50.09], [-2.83, 2.94, 50.17], [-2.87, -0.7, 48.97], [-0.97, 1.48, 49.05], [-2.95, 1.12, 47.89], [-13.93, -7.78, 47.9], [-13.91, -6.01, 46.73], [-1.38, 0.31, 46.71], [-4.12, 1.94, 45.61], [-16.25, -5.01, 45.58], [-1.2, -0.57, 44.93], [-14.52, -5.46, 44.91], [-2.93, -0.11, 44.26], [-15.01, -7.15, 44.23], [-14.71, -4.59, 43.13], [-3.01, 3.07, 43.11], [-3.04, 1.3, 41.94], [-13.86, -7.97, 41.95], [-4.61, 2.12, 40.77], [-1.78, 2.84, 40.78], [-13.95, -6.53, 39.64], [-1.86, 0.48, 39.67], [-15.69, -6.1, 38.97], [-2.37, -1.21, 38.99], [-15.21, -4.4, 38.29], [-3.06, 2.53, 38.32], [-2.98, -0.65, 37.17], [-0.97, 1.42, 37.19], [-2.95, 1.12, 36.0], [-13.93, -7.78, 36.01], [-14.0, -5.99, 34.85], [-1.43, 0.17, 34.85], [-4.47, 1.9, 33.62], [-1.9, 2.92, 33.62], [-1.21, -0.6, 33.08], [-14.6, -5.55, 32.94], [-3.02, -0.11, 32.42], [-14.83, -7.37, 32.44], [-14.95, -4.91, 31.13], [-3.51, 2.91, 31.13], [-16.54, -4.62, 29.72], [-7.52, -1.51, 53.31], [-9.12, -0.49, 52.59], [-6.28, -0.01, 52.68], [-4.14, -1.15, 51.33], [-6.91, -2.16, 51.41], [-5.78, -0.42, 50.83], [-7.04, -4.04, 50.79], [-5.03, 1.16, 50.09], [-7.67, 0.14, 50.17], [-7.72, -3.5, 48.97], [-5.81, -1.32, 49.05], [-7.8, -1.67, 47.89], [-4.24, -2.19, 47.9], [-4.22, -0.42, 46.73], [-6.23, -2.49, 46.71], [-8.96, -0.85, 45.61], [-6.56, 0.59, 45.58], [-6.04, -3.36, 44.93], [-4.83, 0.13, 44.91], [-7.77, -2.9, 44.26], [-5.32, -1.56, 44.23], [-5.02, 1.01, 43.13], [-7.86, 0.28, 43.11], [-7.88, -1.5, 41.94], [-4.17, -2.37, 41.95], [-9.45, -0.68, 40.77], [-6.62, 0.05, 40.78], [-4.27, -0.94, 39.64], [-6.7, -2.32, 39.67], [-6.0, -0.51, 38.97], [-7.21, -4.0, 38.99], [-5.52, 1.19, 38.29], [-7.91, -0.27, 38.32], [-7.83, -3.44, 37.17], [-5.82, -1.38, 37.19], [-7.8, -1.67, 36.0], [-4.24, -2.19, 36.01], [-4.32, -0.38, 34.88], [-6.22, -2.59, 34.92], [-9.61, -0.76, 33.76], [-6.83, 0.15, 33.6], [-6.22, -3.43, 33.07], [-4.98, 0.09, 33.07], [-7.87, -2.43, 32.76], [-5.18, -1.74, 32.39], [-5.41, 0.66, 31.2], [-8.8, 0.27, 31.23], [-3.19, -1.52, 30.62], [-12.36, -4.31, 53.31], [-13.96, -3.28, 52.59], [-11.12, -2.8, 52.68], [-8.99, -3.94, 51.33], [-11.76, -4.96, 51.41], [-10.63, -3.22, 50.83], [-11.89, -6.84, 50.79], [-9.88, -1.64, 50.09], [-12.52, -2.66, 50.17], [-12.56, -6.29, 48.97], [-10.65, -4.12, 49.05], [-12.64, -4.47, 47.89], [-9.09, -4.99, 47.9], [-9.07, -3.21, 46.73], [-11.07, -5.29, 46.71], [-13.81, -3.65, 45.61], [-11.41, -2.21, 45.58], [-10.89, -6.16, 44.93], [-9.68, -2.66, 44.91], [-12.62, -5.7, 44.26], [-10.17, -4.35, 44.23], [-9.87, -1.79, 43.13], [-12.7, -2.52, 43.11], [-12.73, -4.29, 41.94], [-9.01, -5.17, 41.95], [-14.3, -3.48, 40.77], [-11.46, -2.75, 40.78], [-9.11, -3.73, 39.64], [-11.54, -5.11, 39.67], [-10.85, -3.3, 38.97], [-12.06, -6.8, 38.99], [-10.36, -1.61, 38.29], [-12.75, -3.06, 38.32], [-12.67, -6.24, 37.17], [-10.66, -4.17, 37.19], [-12.64, -4.47, 36.0], [-9.09, -4.99, 36.01], [-9.25, -3.12, 35.01], [-11.09, -5.41, 34.86], [-14.28, -3.64, 33.58], [-11.65, -2.76, 33.65], [-10.99, -6.24, 33.09], [-9.79, -2.66, 33.17], [-12.66, -5.43, 32.5], [-9.74, -4.55, 32.68], [-10.12, -2.42, 31.18], [-12.97, -2.13, 31.12], [-8.84, -4.96, 30.65]], "relaxed_positions_A": [[-0.12, -0.07, 7.17], [-2.47, 1.37, 9.23], [-2.41, -1.39, 9.19], [-4.78, -2.76, 8.99], [-7.26, -1.4, 8.95], [-14.51, -8.38, 11.41], [-4.87, -0.01, 11.36], [-4.84, 2.8, 13.7], [-2.42, 1.4, 13.7], [-7.27, -1.4, 13.7], [-4.84, -2.8, 13.7], [0.0, 0.0, 16.0], [-4.84, 0.0, 16.0], [-2.42, 1.4, 18.3], [-4.84, 2.8, 18.3], [-4.84, -2.8, 18.3], [-7.27, -1.4, 18.3], [0.0, 0.0, 20.61], [-4.84, 0.0, 20.61], [-4.84, 2.8, 22.91], [-2.42, 1.4, 22.91], [-7.27, -1.4, 22.91], [-4.84, -2.8, 22.91], [-2.45, 4.15, 25.19], [-4.81, -0.01, 25.24], [-2.39, 1.33, 27.86], [-4.77, 2.75, 27.53], [-7.32, 1.34, 27.48], [-7.26, -1.42, 27.08], [-7.08, -1.34, 30.46], [-7.38, -4.26, 7.17], [-9.73, -2.82, 9.23], [-9.68, -5.59, 9.19], [-12.05, -6.95, 8.99], [-14.53, -5.59, 8.95], [-7.24, -4.18, 11.41], [-12.14, -4.21, 11.36], [-12.11, -1.4, 13.7], [-9.69, -2.8, 13.7], [-14.53, -5.59, 13.7], [-12.11, -6.99, 13.7], [-7.27, -4.2, 16.0], [-12.11, -4.2, 16.0], [-9.69, -2.8, 18.3], [-12.11, -1.4, 18.3], [-12.11, -6.99, 18.3], [-14.53, -5.59, 18.3], [-7.27, -4.2, 20.61], [-12.11, -4.2, 20.61], [-12.11, -1.4, 22.91], [-9.69, -2.8, 22.91], [-14.53, -5.59, 22.91], [-12.11, -6.99, 22.91], [-9.72, -0.03, 25.19], [-12.05, -4.18, 25.24], [-9.65, -2.78, 27.58], [-12.12, -1.43, 27.55], [-14.51, -2.85, 27.6], [-14.53, -5.67, 27.49], [-12.43, -4.41, 30.12], [-2.71, 1.33, 53.28], [-4.3, 2.36, 52.56], [-16.0, -5.55, 52.65], [-13.86, -6.69, 51.3], [-2.1, 0.68, 51.38], [-15.5, -5.97, 50.8], [-2.23, -1.19, 50.76], [-14.75, -4.39, 50.05], [-2.86, 2.98, 50.14], [-2.91, -0.65, 48.93], [-1.0, 1.52, 49.02], [-2.98, 1.17, 47.86], [-13.96, -7.73, 47.86], [-13.94, -5.96, 46.69], [-1.41, 0.35, 46.68], [-4.15, 1.99, 45.58], [-16.28, -4.96, 45.55], [-1.23, -0.52, 44.9], [-14.55, -5.41, 44.88], [-2.96, -0.06, 44.23], [-15.04, -7.1, 44.2], [-14.74, -4.54, 43.1], [-3.04, 3.12, 43.08], [-3.07, 1.35, 41.91], [-13.89, -7.92, 41.92], [-4.64, 2.17, 40.73], [-1.81, 2.89, 40.75], [-13.99, -6.48, 39.61], [-1.89, 0.53, 39.63], [-15.72, -6.05, 38.94], [-2.4, -1.16, 38.95], [-15.24, -4.36, 38.26], [-3.09, 2.58, 38.28], [-3.01, -0.6, 37.14], [-1.0, 1.47, 37.16], [-2.98, 1.17, 35.97], [-13.96, -7.73, 35.98], [-14.01, -5.93, 34.83], [-1.44, 0.24, 34.83], [-4.48, 1.97, 33.62], [-1.91, 3.01, 33.61], [-1.23, -0.53, 33.04], [-14.62, -5.47, 32.9], [-3.03, -0.03, 32.4], [-14.85, -7.3, 32.4], [-14.98, -4.82, 31.11], [-3.51, 2.95, 31.12], [-16.56, -4.54, 29.66], [-7.55, -1.46, 53.28], [-9.15, -0.44, 52.56], [-6.31, 0.04, 52.65], [-4.17, -1.1, 51.3], [-6.94, -2.11, 51.38], [-5.82, -0.37, 50.8], [-7.08, -3.99, 50.76], [-5.07, 1.21, 50.05], [-7.7, 0.19, 50.14], [-7.75, -3.45, 48.93], [-5.84, -1.27, 49.02], [-7.83, -1.62, 47.86], [-4.27, -2.14, 47.86], [-4.25, -0.37, 46.69], [-6.26, -2.44, 46.68], [-8.99, -0.81, 45.58], [-6.59, 0.64, 45.55], [-6.07, -3.31, 44.9], [-4.86, 0.18, 44.88], [-7.81, -2.86, 44.23], [-5.35, -1.51, 44.2], [-5.05, 1.06, 43.1], [-7.89, 0.33, 43.08], [-7.91, -1.45, 41.91], [-4.2, -2.33, 41.92], [-9.49, -0.63, 40.73], [-6.65, 0.09, 40.75], [-4.3, -0.89, 39.61], [-6.73, -2.27, 39.63], [-6.03, -0.46, 38.94], [-7.25, -3.95, 38.95], [-5.55, 1.24, 38.26], [-7.94, -0.22, 38.28], [-7.86, -3.39, 37.14], [-5.85, -1.33, 37.16], [-7.83, -1.62, 35.97], [-4.27, -2.14, 35.98], [-4.33, -0.32, 34.87], [-6.24, -2.55, 34.91], [-9.61, -0.71, 33.76], [-6.83, 0.22, 33.6], [-6.22, -3.38, 33.05], [-4.97, 0.16, 33.03], [-7.87, -2.4, 32.75], [-5.22, -1.68, 32.42], [-5.42, 0.71, 31.17], [-8.77, 0.32, 31.22], [-3.17, -1.48, 30.53], [-12.39, -4.26, 53.28], [-13.99, -3.23, 52.56], [-11.15, -2.76, 52.65], [-9.02, -3.89, 51.3], [-11.79, -4.91, 51.38], [-10.66, -3.17, 50.8], [-11.92, -6.79, 50.76], [-9.91, -1.59, 50.05], [-12.55, -2.61, 50.14], [-12.59, -6.24, 48.93], [-10.69, -4.07, 49.02], [-12.67, -4.42, 47.86], [-9.12, -4.94, 47.86], [-9.1, -3.17, 46.69], [-11.1, -5.24, 46.68], [-13.84, -3.6, 45.58], [-11.44, -2.16, 45.55], [-10.92, -6.11, 44.9], [-9.71, -2.61, 44.88], [-12.65, -5.65, 44.23], [-10.2, -4.3, 44.2], [-9.9, -1.74, 43.1], [-12.73, -2.47, 43.08], [-12.76, -4.24, 41.91], [-9.05, -5.12, 41.92], [-14.33, -3.43, 40.73], [-11.5, -2.7, 40.75], [-9.14, -3.69, 39.61], [-11.57, -5.07, 39.63], [-10.88, -3.26, 38.94], [-12.09, -6.75, 38.95], [-10.39, -1.56, 38.26], [-12.78, -3.01, 38.28], [-12.7, -6.19, 37.14], [-10.69, -4.13, 37.16], [-12.67, -4.42, 35.97], [-9.12, -4.94, 35.98], [-9.26, -3.07, 34.98], [-11.11, -5.35, 34.84], [-14.28, -3.57, 33.56], [-11.66, -2.68, 33.64], [-11.0, -6.17, 33.04], [-9.8, -2.6, 33.13], [-12.68, -5.38, 32.47], [-9.78, -4.48, 32.65], [-10.12, -2.33, 31.16], [-12.98, -2.07, 31.09], [-8.85, -4.9, 30.58]], "largest_force_eV_per_A": 0.06}, "notes_on_the_results": {"warnings": ["BaAgSb's bare levels, and so the dipole, are those of its partly filled plane, and may be far from a real surface's. So may the line-up, where the crystals hardly bond.", "BiTaO₄'s bare levels, and so the dipole, are those of its partly filled plane, and may be far from a real surface's. So may the line-up, where the crystals hardly bond.", "The joined cell has rearranged, moving an atom of Ba in BaAgSb by 2.7 Å and an atom of Bi in BiTaO₄ by 1.4 Å, and another search could end elsewhere."]}, "run_times": ["structure search with the learned potential PET-MAD and D3 (204 atoms): 650 s on 16 vCPUs (AMD EPYC).", "r²SCAN+rVV10 potentials and edges of a bulk crystal in our DFT code, 2 runs (6 to 24 atoms): 6 s each on 16 vCPUs (AMD EPYC).", "HSE06 band edges of a bulk crystal in our DFT code (6 atoms): 11 s on 16 vCPUs (AMD EPYC).", "HSE06 band edges of a bulk crystal in our DFT code (24 atoms): 16 s on 60 vCPUs (AMD EPYC).", "r²SCAN+rVV10 relaxation of a slab in our DFT code, 3 runs (60 to 204 atoms): 96 to 1,607 s each on 16 vCPUs (Intel Xeon).", "r²SCAN+rVV10 single point of a slab in our DFT code (204 atoms): 405 s on 60 vCPUs (Intel Xeon).", "r²SCAN+rVV10 single point of a slab in our DFT code, 2 runs (60 to 144 atoms): 106 to 166 s each on 16 vCPUs (Intel Xeon)."]}